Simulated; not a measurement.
{"series": "Pairs of C on a site of N with a defect on a site of Al in wurtzite AlN, at the charge 0", "what_changes": "the partner", "about": "These values are gathered from the members' own records, and the series may have further members that aren't given here. A pair of members is compared in the methods that have both. The methods disagree on it if two put it in opposite orders, each by more than any stated margin, and it's otherwise too close to tell if one is within that margin. Signs are counted likewise. A percentage is null where the mean size is within the margin. Agreement between methods doesn't show that they're right.", "quantities": [{"quantity": "the relaxation volume, in Å³", "methods_and_checks": ["Plane-wave PAW DFT, from supercells' stresses, with each method on its own lattice. Against measurements, and as a share of their mean size, HSE06 missed the volumes of 12 dopants in Si, Ge, GaAs and diamond by 20% on average, the pressure shifts of 16 levels in Si, Ge, GaAs and InP by 19%, and the traceless dipoles of 6 defects in Si and diamond by 26%, with every clear sign right. Most of those levels' shifts are largely the band's own. No other host was checked, and so no oxide or nitride."], "members": [{"member": "B on a site of Al", "HSE06": -6.5, "DD-r²SCAN": -6.2, "r²SCAN": -6.3}, {"member": "Be on a site of Al", "HSE06": 1.0, "DD-r²SCAN": 1.1, "r²SCAN": 0.9}, {"member": "Ca on a site of Al", "HSE06": 14.5, "DD-r²SCAN": 14.7, "r²SCAN": 14.6}, {"member": "Ga on a site of Al", "HSE06": 5.7, "DD-r²SCAN": 5.5, "r²SCAN": 5.5}, {"member": "Ge on a site of Al", "HSE06": 4.1, "DD-r²SCAN": 4.0, "r²SCAN": 4.2}, {"member": "Hf on a site of Al", "HSE06": 11.1, "DD-r²SCAN": 11.1, "r²SCAN": 11.0}, {"member": "Mg on a site of Al", "HSE06": 8.7, "DD-r²SCAN": 8.7, "r²SCAN": 8.6}, {"member": "Sc on a site of Al", "HSE06": 10.2, "DD-r²SCAN": 10.2, "r²SCAN": 10.2}, {"member": "Si on a site of Al", "HSE06": 0.1, "DD-r²SCAN": 0.2, "r²SCAN": 0.2}, {"member": "Ti on a site of Al", "HSE06": 5.8, "DD-r²SCAN": 5.9, "r²SCAN": 5.9}, {"member": "Y on a site of Al", "HSE06": 15.4, "DD-r²SCAN": 15.5, "r²SCAN": 15.6}, {"member": "Zn on a site of Al", "HSE06": 7.1, "DD-r²SCAN": 7.1, "r²SCAN": 6.4}, {"member": "Zr on a site of Al", "HSE06": 11.6, "DD-r²SCAN": 11.7, "r²SCAN": 11.8}], "agreement": {"margin": 0.7, "all methods": {"on_each_member's_sign": {"agree": 12, "disagree": 0, "too_close_to_tell": 1}, "on_each_pair's_order": {"agree": 74, "disagree": 0, "too_close_to_tell": 4}}, "DD-r²SCAN against HSE06": {"on_each_member's_sign": {"agree": 12, "disagree": 0, "too_close_to_tell": 1}, "on_each_pair's_order": {"agree": 76, "disagree": 0, "too_close_to_tell": 2}, "mean_difference": 0.0538, "mean_absolute_difference_as_percent_of_the_mean_size": 1.3, "mean_absolute_difference_in_changes_between_members_as_percent_of_their_mean_size": 2.0}, "r²SCAN against HSE06": {"on_each_member's_sign": {"agree": 12, "disagree": 0, "too_close_to_tell": 1}, "on_each_pair's_order": {"agree": 74, "disagree": 0, "too_close_to_tell": 4}, "mean_difference": -0.0154, "mean_absolute_difference_as_percent_of_the_mean_size": 2.2, "mean_absolute_difference_in_changes_between_members_as_percent_of_their_mean_size": 3.5}}}]}